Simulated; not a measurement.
{"property": "local vibrational modes of a defect", "host": "wurtzite GaN", "formula": "GaN", "defect": "Si on a site of N", "symbol": "Si_N", "charge": "0", "space_group_of_the_host": "P6_3mc", "series": ["Local modes of an atom on a site of N in wurtzite GaN", "Local modes of Si_N in wurtzite GaN, by charge", "Local modes of Si_N(0) across hosts"], "method": "Every value is calculated by DFT, and not measured, in the plane-wave PAW program VASP 6.6.1, and is in the meta-GGA r²SCAN unless it's under another method's name. The cell has 72 sites, on the lattice of r²SCAN in our DFT code, with one mean-value k-point, a cutoff of 500 eV and the PAW files Ga_d_GW, N_GW_new and Si. Each run began with a rough one in PBEsol. The form and spin that it starts from were the lowest at this charge in HSE06, in a search of many sites, shapes and spins in our DFT code, in which this charge is stable for some Fermi levels. That leaves out states whose carrier spreads into the host's bands. Such a search misses a lower form in about 4% of cases. r²SCAN relaxed that start, and moved the light atom (Si#1) by ±0.02 Å along three axes. The other force constants began as the perfect supercell's in r²SCAN, with guessed springs for new bonds. Those that a local mode needs were then calculated, by further moves along it, until at least 95% of it lay along calculated moves. That analysis is by our own code. To compare methods, the screened hybrid HSE06 and the GGAs PBEsol and RPBE were each set to relax the defect in that cell, and to move it there along the highest of those modes, up to three (only the highest of a degenerate set), allowing for a small change in their shape. All keep that one lattice. Each method's own would change its values. There is no dispersion term, spin–orbit coupling, temperature or zero-point expansion of the lattice.", "lab_check": "For modes of heavier atoms, r²SCAN passed a check against 45 measured lines in semiconductors, with none in an oxide. It found no mode for one. Its harmonic values of the rest were 2.0% off on average and 9% at worst, and its changes between defects in one host were 8% off, with the right sign in 269 of the 270 that were over 3%. HSE06 was about 2% off, and PBEsol and RPBE 3 to 4% too low. Over both H and heavier atoms, 45 isotope shifts were 4.6% off. Most of the measured lines were read in abstracts, reviews and tables, and no mode in a gap of the host's bands was among them.", "known_error": "In 95 defects in oxides, nitrides and other crystals with wide gaps, a cell of about twice this size changed local modes by 0.5% on average and 2.6% at most, but for one that relaxed otherwise. A 2×2×2 k-mesh changed those of about 120 defects by 0.2% on average and 3% at most. Harder PAW files at 950 eV changed 115 defects' modes by 0.5% on average and 7% at most. Moving every atom changed three defects' by at most 0.2%. A mode near a band's edge can count as local in one cell and not in another, and one can be missed if it's weakly localised, above all in a gap, or if it lies mostly on a displaced neighbour. Under 1,000 cm⁻¹ HSE06's values, which come from its forces, are now and then rough. ", "definitions": "A local mode here lies outside the perfect crystal's phonon bands (over 1% above their top, or in a gap and 2.5% clear of them), and has at least 30% of its kinetic energy on the light atoms and their neighbours. The defect's other atoms may have modes of their own, which are given apart, and only where they were calculated and lie over 2% above the bands. The point group is that of the atoms within about 3 Å of the defect, to 0.05 Å. Modes that it makes degenerate are given as one, at their mean, since the cell's shape and its k-points can split them, and can lower the point group too. Wavenumbers are harmonic unless they're called anharmonic, and are for each element's commonest isotope. Whether a mode shows in infrared absorption or Raman scattering isn't calculated. A light atom's force constants and own wavenumbers are with every other atom held, along its three principal axes, and aren't lines of a spectrum. Its quartiles are those of the wavenumbers among which its kinetic energy along that axis is shared once all atoms move. Inside the host's bands these are rough, since they rest mostly on the perfect crystal's force constants, and are no sharp lines. A small v is a vacancy.", "structure_in_r²SCAN": {"shape": "One Si lies on a 4-fold site of N, with 4 Ga at 2.21 to 2.26 Å.", "point_group": "Cs, but within 0.15 Å of C3v", "atoms_Å": {"Si#1": "0.000 0.000 0.000", "Ga#2": "-0.033 -0.010 -2.214", "Ga#3": "0.058 -2.080 0.774", "Ga#4": "-1.778 1.108 0.779", "Ga#5": "1.815 1.049 0.838"}, "largest_force_left_eV/Å": 0.005}, "electrons_in_r²SCAN": {"net_spin_μB": 1, "moments_in_the_atoms'_spheres_μB": {"Si#1": 0.19, "Ga#4": 0.05, "Ga#5": 0.09}, "least_gap_within_one_spin_at_the_k_point_eV": 0.61, "energies_of_other_net_spins_above_it_unrelaxed_eV": {"3 μB": 2.88}}, "top_of_the_host's_phonon_bands_in_r²SCAN": "742 cm⁻¹, from the force constants of a perfect cell of 156 sites. Those lack the long-range field of the longest longitudinal optical waves, which may lie higher, or in a gap. Without that field a gap among the optical bands can also close, and a mode in it then isn't listed.", "local_modes": [{"r²SCAN_wavenumber_cm⁻¹": 493, "degeneracy": 1, "lies": "in the gap between the host's phonon bands, from 342 to 538 cm⁻¹", "motion": "It mainly stretches Ga#2–Si#1.", "shares_of_its_kinetic_energy": {"Si#1": 0.69, "Ga#2": 0.14, "Ga#3": 0.05, "Ga#4": 0.02}, "moves_for_a_longest_of_1": {"Si#1": "-0.20 -0.23 0.95", "Ga#2": "0.03 0.01 -0.29", "Ga#3": "0.00 0.15 -0.07", "Ga#4": "0.09 -0.05 -0.04"}, "changes_of_bonds_with_those_moves": {"Si#1–Ga#2": 1.24, "Si#1–Ga#3": -0.71, "Si#1–Ga#4": -0.49}, "direction_of_Si#1's_move": "18° from the c axis", "isotopes_in_r²SCAN": [{"change": "³⁰Si in place of ²⁸Si at Si#1", "wavenumber_cm⁻¹": 481, "shift_cm⁻¹": -11.7}], "by_method_cm⁻¹": {"r²SCAN": 493, "HSE06": 509, "PBEsol": 479, "RPBE": 487}, "methods'_range_as_%_of_their_mean": 6.1}, {"r²SCAN_wavenumber_cm⁻¹": 442, "degeneracy": 1, "lies": "in the gap between the host's phonon bands, from 342 to 538 cm⁻¹", "shares_of_its_kinetic_energy": {"Si#1": 0.61, "Ga#3": 0.13, "Ga#4": 0.06, "Ga#5": 0.04}, "moves_for_a_longest_of_1": {"Si#1": "-0.14 0.97 0.19", "Ga#2": "0.04 0.03 -0.07", "Ga#3": "-0.05 -0.26 0.12", "Ga#4": "0.17 -0.09 -0.03", "Ga#5": "-0.14 0.05 -0.08"}, "changes_of_bonds_with_those_moves": {"Si#1–Ga#2": 0.27, "Si#1–Ga#3": 1.13, "Si#1–Ga#4": -0.84, "Si#1–Ga#5": -0.53}, "direction_of_Si#1's_move": "79° from the c axis", "isotopes_in_r²SCAN": [{"change": "³⁰Si in place of ²⁸Si at Si#1", "wavenumber_cm⁻¹": 433, "shift_cm⁻¹": -9.2}], "by_method_cm⁻¹": {"r²SCAN": 442, "HSE06": 459, "PBEsol": 435, "RPBE": 443}, "methods'_range_as_%_of_their_mean": 5.4}, {"r²SCAN_wavenumber_cm⁻¹": 400, "degeneracy": 1, "lies": "in the gap between the host's phonon bands, from 342 to 538 cm⁻¹", "shares_of_its_kinetic_energy": {"Si#1": 0.55, "Ga#5": 0.12, "Ga#4": 0.09, "Ga#2": 0.03}, "moves_for_a_longest_of_1": {"Si#1": "-0.98 -0.13 -0.17", "Ga#2": "-0.11 -0.02 0.08", "Ga#3": "-0.04 0.02 -0.09", "Ga#4": "0.16 -0.11 -0.18", "Ga#5": "0.15 0.19 0.16"}, "changes_of_bonds_with_those_moves": {"Si#1–Ga#2": -0.26, "Si#1–Ga#4": -0.9, "Si#1–Ga#5": 1.18}, "direction_of_Si#1's_move": "80° from the c axis", "isotopes_in_r²SCAN": [{"change": "³⁰Si in place of ²⁸Si at Si#1", "wavenumber_cm⁻¹": 393, "shift_cm⁻¹": -7.2}], "by_method_cm⁻¹": {"r²SCAN": 400, "HSE06": 397, "PBEsol": 394, "RPBE": 405}, "methods'_range_as_%_of_their_mean": 2.8}], "light_atoms_in_r²SCAN": [{"atom": "Si#1", "neighbours_Å": {"Ga#2": 2.214, "Ga#3": 2.22, "Ga#4": 2.235, "Ga#5": 2.257}, "principal_axes": [{"axis": "-0.09 -0.17 0.98", "force_constant_eV/Å²": 21.2, "own_wavenumber_cm⁻¹": 454, "quartiles_cm⁻¹": [490, 490, 490]}, {"axis": "-0.26 0.96 0.14", "force_constant_eV/Å²": 17.7, "own_wavenumber_cm⁻¹": 414, "quartiles_cm⁻¹": [350, 440, 440]}, {"axis": "0.96 0.24 0.13", "force_constant_eV/Å²": 14.3, "own_wavenumber_cm⁻¹": 373, "quartiles_cm⁻¹": [320, 400, 400]}]}], "bonds_by_method_Å": {"mean from Si#1 to Ga#2, Ga#3, Ga#4 and Ga#5": {"r²SCAN": 2.231, "HSE06": 2.243, "PBEsol": 2.236, "RPBE": 2.232}}, "host_crystal": {"primitive_cell_Å": ["3.1839 0.0000 0.0000", "-1.5920 2.7574 0.0000", "0.0000 0.0000 5.1846"], "supercell_matrices": {"72 sites": [[-2, 1, 1], [2, -1, 1], [3, 3, 1]]}}, "run_times": ["r²SCAN relaxation, force constants and local modes, in VASP, in the small cell (72 atoms): 3,355 s on 16 vCPUs (AMD EPYC).", "HSE06 relaxation and displacements, in VASP, in the small cell (72 atoms): 6,452 s on 32 vCPUs (AMD EPYC).", "PBEsol relaxation and displacements, in VASP, in the small cell (72 atoms): 1,184 s on 16 vCPUs (AMD EPYC).", "RPBE relaxation and displacements, in VASP, in the small cell (72 atoms): 1,041 s on 16 vCPUs (AMD EPYC).", "r²SCAN single point at another spin, in VASP, in the small cell (72 atoms): 227 s on 16 vCPUs (AMD EPYC)."]}